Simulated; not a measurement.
{"series": "Wet etching by HF₂⁻, with 3 further water molecules: Zn(OH)(H₂O)₂ bound to a metal through O", "what_changes": "the group that leaves", "about": "These values are gathered from the members' own records, and the series may have further members that aren't given here. A pair of members is compared in the methods that have both. The methods disagree on it if two put it in opposite orders, each by more than any stated margin, and it's otherwise too close to tell if one is within that margin. Signs are counted likewise. A percentage is null where the mean size is within the margin. Agreement between methods doesn't show that they're right.", "quantities": [{"quantity": "the free-energy barrier at 25 °C, in kJ/mol, as the largest rise from the separate reactants, their complex or an intermediate", "methods_and_checks": ["Each cluster is a free molecule, whose name gives the bond that breaks after a dash, or as atoms 1 and 2 of its SMILES, and one step's rate isn't a film's etch rate. The functionals' values are def2-TZVPD single points by PySCF 2.15.1, in SMD water unless another continuum is named, on B3LYP-D4's structures, which a learned potential proposed, and with B3LYP-D4's vibrations. Any CCSD(T) is Psi4 1.11's DLPNO, with MP2's correction to the basis limit and ωB97M-V's solvation. The separate reactants are the cluster alone, and the etchant with its waters, each at 1 mol/L but for water, which is pure. Every method's barrier is along the path whose top is the lowest found by ωB97M-V, though it may start from a minimum beside that path, and every method's highest free energy is on that same path, which needn't be the lowest by the other methods. These calculations missed their check against measurements. ωB97M-V's barriers are 13 kJ/mol (17%) off on average for molecules in water, and order 49 of 53 clearly different pairs rightly, but its differences are about as far off as the measured ones are large. Against films' etch rates it's 27 kJ/mol (30%) off for Si, Ge and their compounds, and 44 (54%) too low for metals' oxides. It orders only 24 of 35 clear pairs of films rightly, and wrongly makes nitride faster than silica in dilute HF, and Ge slower than Si in H₂O₂.", "A metal starts with at most four neighbours here, fewer than it has in many solids, and so may react far more easily than its film. Its levels include its uptake of water, which is taken to be fast, so they aren't like for like with a nonmetal's. It can take up only the case's own few waters, which it shares with any second metal, so it may still have too few."], "members": [{"member": "Zn(OH)(H₂O)₂–OIn(OH)₂(H₂O)", "note": "Binding first. The cluster's form has OH(In) and OH(In)(Zn) in place of the named form's O(In)(Zn) and OH₂(In), since none was found that is clearly lower by ωB97M-V.", "ωB97M-V": 30.3, "PBE0-D3(BJ)": 35.5, "r²SCAN-D4": 28.6, "LC-ωPBE-D3(BJ)": 31.9, "ωB97M-V in C-PCM": 29.4}, {"member": "Zn(OH)(H₂O)₂–OGa(OH)₂(H₂O)", "note": "Binding first. The cluster's form has OH(Ga) and OH(Ga)(Zn) in place of the named form's O(Ga)(Zn) and OH₂(Ga), since none was found that is clearly lower by ωB97M-V. Its record lists a doubt.", "ωB97M-V": 24.4, "PBE0-D3(BJ)": 19.6, "r²SCAN-D4": 21.3, "LC-ωPBE-D3(BJ)": 22.4, "ωB97M-V in C-PCM": 23.4}, {"member": "Zn(OH)(H₂O)₂–OZn(OH)(H₂O)₂", "note": "Binding first. The cluster's form has OH(Zn) and OH(Zn)(Zn) in place of the named form's O(Zn)(Zn) and OH₂(Zn), since none was found that is clearly lower by ωB97M-V.", "ωB97M-V": 40.3, "r²SCAN-D4": 44.3, "ωB97M-V in C-PCM": 40.2}, {"member": "Zn(OH)(H₂O)₂–OSn(OH)₃", "note": "Binding first.", "ωB97M-V": 39.4, "PBE0-D3(BJ)": 38.9, "r²SCAN-D4": 37.1, "LC-ωPBE-D3(BJ)": 39.8}]}, {"quantity": "the path's highest free energy above the separate reactants at 25 °C, in kJ/mol", "methods_and_checks": ["Each cluster is a free molecule, whose name gives the bond that breaks after a dash, or as atoms 1 and 2 of its SMILES, and one step's rate isn't a film's etch rate. The functionals' values are def2-TZVPD single points by PySCF 2.15.1, in SMD water unless another continuum is named, on B3LYP-D4's structures, which a learned potential proposed, and with B3LYP-D4's vibrations. Any CCSD(T) is Psi4 1.11's DLPNO, with MP2's correction to the basis limit and ωB97M-V's solvation. The separate reactants are the cluster alone, and the etchant with its waters, each at 1 mol/L but for water, which is pure. Every method's barrier is along the path whose top is the lowest found by ωB97M-V, though it may start from a minimum beside that path, and every method's highest free energy is on that same path, which needn't be the lowest by the other methods. These calculations missed their check against measurements. ωB97M-V's barriers are 13 kJ/mol (17%) off on average for molecules in water, and order 49 of 53 clearly different pairs rightly, but its differences are about as far off as the measured ones are large. Against films' etch rates it's 27 kJ/mol (30%) off for Si, Ge and their compounds, and 44 (54%) too low for metals' oxides. It orders only 24 of 35 clear pairs of films rightly, and wrongly makes nitride faster than silica in dilute HF, and Ge slower than Si in H₂O₂.", "A metal starts with at most four neighbours here, fewer than it has in many solids, and so may react far more easily than its film. Its levels include its uptake of water, which is taken to be fast, so they aren't like for like with a nonmetal's. It can take up only the case's own few waters, which it shares with any second metal, so it may still have too few."], "members": [{"member": "Zn(OH)(H₂O)₂–OIn(OH)₂(H₂O)", "ωB97M-V": 0.9, "PBE0-D3(BJ)": 11.3, "r²SCAN-D4": -16.9, "LC-ωPBE-D3(BJ)": 11.6, "ωB97M-V in C-PCM": -21.0}, {"member": "Zn(OH)(H₂O)₂–OGa(OH)₂(H₂O)", "ωB97M-V": 6.7, "PBE0-D3(BJ)": 9.4, "r²SCAN-D4": -8.8, "LC-ωPBE-D3(BJ)": 17.0, "ωB97M-V in C-PCM": -8.5}, {"member": "Zn(OH)(H₂O)₂–OZn(OH)(H₂O)₂", "ωB97M-V": 14.0, "r²SCAN-D4": 4.0, "ωB97M-V in C-PCM": -2.1}, {"member": "Zn(OH)(H₂O)₂–OSn(OH)₃", "ωB97M-V": -74.9, "PBE0-D3(BJ)": -63.1, "r²SCAN-D4": -86.8, "LC-ωPBE-D3(BJ)": -65.9, "ωB97M-V in C-PCM": -89.4}]}]}